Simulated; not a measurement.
{"formula": "RaLa2FeS5", "space_group": "I4/mcm", "property": "altermagnetism and spin splitting", "method": {"name": "r²SCAN", "program": "dft", "known_error": "Its classing of a given order agreed with a second analysis for all 137 antiferromagnets in our tests, so it is as sure as the calculated order and structure."}, "notes": ["The values leave out spin–orbit coupling.", "The remaining notes are on the crystal's structure and ground state.", "Nearly all the compounds of Ra from which the hull is built are copies of like elements' compounds, so a missing competing phase is likelier than usual.", "r²SCAN can choose the wrong magnetic order, or give one to a crystal that really has none."], "caution": "The crystal's structure or ground state is in some doubt; see the notes after the results.", "values": {"is_altermagnet": false, "largest_spin_moment_within_a_sphere_μB": 3.25}, "structure": {"cell": {"a": 8.058, "c": 13.627}, "sites": [["Ra", "4a", 0, 0, 0.25], ["La", "8h", 0.1635, 0.6635, 0], ["Fe", "4b", 0, 0.5, 0.25], ["S", "4c", 0, 0, 0], ["S", "16l", 0.1465, 0.6465, 0.364]], "relaxed_in": "r²SCAN", "starting_structure": "a guess, made by putting other elements into another crystal's structure, with its cell estimated from like compounds, by learned potentials and a fit to DFT's volumes"}, "ground_state": {"method": "r²SCAN", "program": "dft", "energy_above_hull_meV_per_atom": 0, "magnetic_order": "antiferromagnetic"}, "notes_on_the_results": {"notes": ["In the calculated order, spins are opposed in half of the Fe–Fe pairs at 5.70 Å and in none at 6.81 Å. The real crystal's pattern can be another.", "It isn't an altermagnet, since a translation takes one spin's atoms to the other's, which makes the two spins' bands the same at every k-point. None of the orders that were searched is one.", "The remaining notes are on the crystal's structure and ground state.", "The ground state's band edges weren't searched for again with spin–orbit coupling, so its gap with that may be too wide.", "Calculated moments can open a gap as narrow as this crystal's in one that is really a metal, as r²SCAN's do in TaSe₂, though a real gap may also be wider."]}}